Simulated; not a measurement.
{"series": "Wet etching by water, helped by HF, with 3 further water molecules: Si–SiH₃, with H or SiH₃ on the centre", "what_changes": "the number of SiH₃ groups on the centre", "about": "These values are gathered from the members' own records, and the series may have further members that aren't given here. A pair of members is compared in the methods that have both. The methods disagree on it if two put it in opposite orders, each by more than any stated margin, and it's otherwise too close to tell if one is within that margin. Signs are counted likewise. A percentage is null where the mean size is within the margin. Agreement between methods doesn't show that they're right.", "quantities": [{"quantity": "the free-energy barrier at 25 °C, in kJ/mol, as the largest rise from the separate reactants, their complex or an intermediate", "methods_and_checks": ["Each cluster is a free molecule, whose name gives the bond that breaks after a dash, or as atoms 1 and 2 of its SMILES, and one step's rate isn't a film's etch rate. The functionals' values are def2-TZVPD single points by PySCF 2.15.1, in SMD water unless another continuum is named, on B3LYP-D4's structures, which a learned potential proposed, and with B3LYP-D4's vibrations. Any CCSD(T) is Psi4 1.11's DLPNO, with MP2's correction to the basis limit and ωB97M-V's solvation. The separate reactants are the cluster alone, and the etchant with its waters, each at 1 mol/L but for water, which is pure. Every method's barrier is along the path whose top is the lowest found by ωB97M-V, though it may start from a minimum beside that path, and every method's highest free energy is on that same path, which needn't be the lowest by the other methods. These calculations missed their check against measurements. ωB97M-V's barriers are 13 kJ/mol (17%) off on average for molecules in water, and order 49 of 53 clearly different pairs rightly, but its differences are about as far off as the measured ones are large. Against films' etch rates it's 27 kJ/mol (30%) off for Si, Ge and their compounds, and 44 (54%) too low for metals' oxides. It orders only 24 of 35 clear pairs of films rightly, and wrongly makes nitride faster than silica in dilute HF, and Ge slower than Si in H₂O₂.", "Water's own path also runs in such a bath, so a barrier above water's doesn't mean that this etchant slows the step."], "members": [{"member": "SiH₃–SiH₃", "note": "Direct.", "ωB97M-V": 137.4, "PBE0-D3(BJ)": 137.6, "r²SCAN-D4": 133.5, "LC-ωPBE-D3(BJ)": 150.4, "CCSD(T)": 152.8, "ωB97M-V in C-PCM": 147.5}, {"member": "SiH₂(SiH₃)–SiH₃", "note": "Direct.", "ωB97M-V": 139.7, "PBE0-D3(BJ)": 142.7, "r²SCAN-D4": 137.7, "LC-ωPBE-D3(BJ)": 150.5, "CCSD(T)": 155.4, "ωB97M-V in C-PCM": 147.2}, {"member": "SiH(SiH₃)₂–SiH₃", "note": "Direct.", "ωB97M-V": 153.6, "PBE0-D3(BJ)": 151.3, "r²SCAN-D4": 147.7, "LC-ωPBE-D3(BJ)": 162.9, "CCSD(T)": 175.3, "ωB97M-V in C-PCM": 166.7}], "agreement": {"margin": 4.0, "all methods": {"on_each_member's_sign": {"agree": 3, "disagree": 0}, "on_each_pair's_order": {"agree": 2, "disagree": 0, "too_close_to_tell": 1}}, "PBE0-D3(BJ) against ωB97M-V": {"on_each_member's_sign": {"agree": 3, "disagree": 0}, "on_each_pair's_order": {"agree": 2, "disagree": 0, "too_close_to_tell": 1}, "mean_difference": 0.3, "mean_absolute_difference_as_percent_of_the_mean_size": 1.3, "mean_absolute_difference_in_changes_between_members_as_percent_of_their_mean_size": 32.7}, "r²SCAN-D4 against ωB97M-V": {"on_each_member's_sign": {"agree": 3, "disagree": 0}, "on_each_pair's_order": {"agree": 2, "disagree": 0, "too_close_to_tell": 1}, "mean_difference": -3.93, "mean_absolute_difference_as_percent_of_the_mean_size": 2.7, "mean_absolute_difference_in_changes_between_members_as_percent_of_their_mean_size": 24.1}, "LC-ωPBE-D3(BJ) against ωB97M-V": {"on_each_member's_sign": {"agree": 3, "disagree": 0}, "on_each_pair's_order": {"agree": 2, "disagree": 0, "too_close_to_tell": 1}, "mean_difference": 11.0, "mean_absolute_difference_as_percent_of_the_mean_size": 7.7, "mean_absolute_difference_in_changes_between_members_as_percent_of_their_mean_size": 22.8}, "CCSD(T) against ωB97M-V": {"on_each_member's_sign": {"agree": 3, "disagree": 0}, "on_each_pair's_order": {"agree": 2, "disagree": 0, "too_close_to_tell": 1}, "mean_difference": 17.6, "mean_absolute_difference_as_percent_of_the_mean_size": 12.3, "mean_absolute_difference_in_changes_between_members_as_percent_of_their_mean_size": 38.9}, "ωB97M-V in C-PCM against ωB97M-V": {"on_each_member's_sign": {"agree": 3, "disagree": 0}, "on_each_pair's_order": {"agree": 2, "disagree": 0, "too_close_to_tell": 1}, "mean_difference": 10.2, "mean_absolute_difference_as_percent_of_the_mean_size": 7.1, "mean_absolute_difference_in_changes_between_members_as_percent_of_their_mean_size": 34.6}}}, {"quantity": "the path's highest free energy above the separate reactants at 25 °C, in kJ/mol", "methods_and_checks": ["Each cluster is a free molecule, whose name gives the bond that breaks after a dash, or as atoms 1 and 2 of its SMILES, and one step's rate isn't a film's etch rate. The functionals' values are def2-TZVPD single points by PySCF 2.15.1, in SMD water unless another continuum is named, on B3LYP-D4's structures, which a learned potential proposed, and with B3LYP-D4's vibrations. Any CCSD(T) is Psi4 1.11's DLPNO, with MP2's correction to the basis limit and ωB97M-V's solvation. The separate reactants are the cluster alone, and the etchant with its waters, each at 1 mol/L but for water, which is pure. Every method's barrier is along the path whose top is the lowest found by ωB97M-V, though it may start from a minimum beside that path, and every method's highest free energy is on that same path, which needn't be the lowest by the other methods. These calculations missed their check against measurements. ωB97M-V's barriers are 13 kJ/mol (17%) off on average for molecules in water, and order 49 of 53 clearly different pairs rightly, but its differences are about as far off as the measured ones are large. Against films' etch rates it's 27 kJ/mol (30%) off for Si, Ge and their compounds, and 44 (54%) too low for metals' oxides. It orders only 24 of 35 clear pairs of films rightly, and wrongly makes nitride faster than silica in dilute HF, and Ge slower than Si in H₂O₂.", "Water's own path also runs in such a bath, so a barrier above water's doesn't mean that this etchant slows the step."], "members": [{"member": "SiH₃–SiH₃", "ωB97M-V": 137.4, "PBE0-D3(BJ)": 137.6, "r²SCAN-D4": 133.5, "LC-ωPBE-D3(BJ)": 150.4, "CCSD(T)": 152.8, "ωB97M-V in C-PCM": 147.5}, {"member": "SiH₂(SiH₃)–SiH₃", "ωB97M-V": 139.7, "PBE0-D3(BJ)": 142.7, "r²SCAN-D4": 137.7, "LC-ωPBE-D3(BJ)": 150.5, "CCSD(T)": 155.4, "ωB97M-V in C-PCM": 147.2}, {"member": "SiH(SiH₃)₂–SiH₃", "ωB97M-V": 153.6, "PBE0-D3(BJ)": 151.3, "r²SCAN-D4": 147.7, "LC-ωPBE-D3(BJ)": 162.9, "CCSD(T)": 175.3, "ωB97M-V in C-PCM": 166.7}], "agreement": {"margin": 4.0, "all methods": {"on_each_member's_sign": {"agree": 3, "disagree": 0}, "on_each_pair's_order": {"agree": 2, "disagree": 0, "too_close_to_tell": 1}}, "PBE0-D3(BJ) against ωB97M-V": {"on_each_member's_sign": {"agree": 3, "disagree": 0}, "on_each_pair's_order": {"agree": 2, "disagree": 0, "too_close_to_tell": 1}, "mean_difference": 0.3, "mean_absolute_difference_as_percent_of_the_mean_size": 1.3, "mean_absolute_difference_in_changes_between_members_as_percent_of_their_mean_size": 32.7}, "r²SCAN-D4 against ωB97M-V": {"on_each_member's_sign": {"agree": 3, "disagree": 0}, "on_each_pair's_order": {"agree": 2, "disagree": 0, "too_close_to_tell": 1}, "mean_difference": -3.93, "mean_absolute_difference_as_percent_of_the_mean_size": 2.7, "mean_absolute_difference_in_changes_between_members_as_percent_of_their_mean_size": 24.1}, "LC-ωPBE-D3(BJ) against ωB97M-V": {"on_each_member's_sign": {"agree": 3, "disagree": 0}, "on_each_pair's_order": {"agree": 2, "disagree": 0, "too_close_to_tell": 1}, "mean_difference": 11.0, "mean_absolute_difference_as_percent_of_the_mean_size": 7.7, "mean_absolute_difference_in_changes_between_members_as_percent_of_their_mean_size": 22.8}, "CCSD(T) against ωB97M-V": {"on_each_member's_sign": {"agree": 3, "disagree": 0}, "on_each_pair's_order": {"agree": 2, "disagree": 0, "too_close_to_tell": 1}, "mean_difference": 17.6, "mean_absolute_difference_as_percent_of_the_mean_size": 12.3, "mean_absolute_difference_in_changes_between_members_as_percent_of_their_mean_size": 38.9}, "ωB97M-V in C-PCM against ωB97M-V": {"on_each_member's_sign": {"agree": 3, "disagree": 0}, "on_each_pair's_order": {"agree": 2, "disagree": 0, "too_close_to_tell": 1}, "mean_difference": 10.2, "mean_absolute_difference_as_percent_of_the_mean_size": 7.1, "mean_absolute_difference_in_changes_between_members_as_percent_of_their_mean_size": 34.6}}}]}